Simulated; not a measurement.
{"property": "local vibrational modes of a defect", "host": "β-Si₃N₄", "formula": "Si3N4", "defect": "Ge on a site of Si paired with an interstitial H", "symbol": "Ge_Si–H_i", "charge": "-1", "space_group_of_the_host": "P6_3/m", "series": ["Local modes of an interstitial H paired with another defect, in β-Si₃N₄", "Local modes of Ge_Si–H_i in β-Si₃N₄, by charge", "Local modes of Ge_Si–H_i(-1) across hosts"], "method": "Every value is calculated by DFT, and not measured, in the plane-wave PAW program VASP 6.6.1, and is in the meta-GGA r²SCAN unless it's under another method's name. The cell has 84 sites, on the lattice of r²SCAN in our DFT code, with one mean-value k-point, a cutoff of 500 eV and the PAW files Ge_d, H_GW, N_GW_new and Si. Its charge has a uniform background, and its forces no correction for that. Each run began with a rough one in PBEsol, from neutral atoms, whose mismatch in charge can set off a BRMIX warning there. The form and spin that it starts from were the lowest at this charge in HSE06, in a search of many sites, shapes and spins in our DFT code, on an earlier build, in which this charge is stable for some Fermi levels. That leaves out states whose carrier spreads into the host's bands. Such a search misses a lower form in about 4% of cases. r²SCAN relaxed that start, and moved the light atom (H#1) by ±0.02 Å along three axes. The other force constants began as the perfect supercell's in r²SCAN, with guessed springs for new bonds. Those that a local mode needs were then calculated, by further moves along it, until at least 95% of it lay along calculated moves. That analysis is by our own code. To compare methods, the screened hybrid HSE06 and the GGAs PBEsol and RPBE were each set to relax the defect in that cell, and to move it there along the highest of those modes, up to three (only the highest of a degenerate set), allowing for a small change in their shape. All keep that one lattice. Each method's own would change its values. A stretch's anharmonic levels solve Schrödinger's equation on r²SCAN's curve along that mode alone. That leaves out its coupling to bends, rotation and the neighbours' own motion, which matters most for H between two atoms or in a strong hydrogen bond. There is no dispersion term, spin–orbit coupling, temperature or zero-point expansion of the lattice.", "lab_check": "For modes of H, r²SCAN passed a check against 43 measured lines, mostly stretches, in Si, Ge, III–V and II–VI compounds and oxides. Taking the anharmonic fundamental where one is given, it was 3.3% off on average and 12% at worst, and its changes between defects in one host were 15% off, with the right sign in all 61 that were over 3%. Ten of those stretches have only a harmonic value, which was 5% too high on average. With the same anharmonic shifts, HSE06 was about 4% off (mostly too high), PBEsol 6% (mostly too low) and RPBE 3%. Over both H and heavier atoms, 45 isotope shifts were 4.6% off. Most of the measured lines were read in abstracts, reviews and tables, and no mode in a gap of the host's bands was among them.", "known_error": "In 95 defects in oxides, nitrides and other crystals with wide gaps, a cell of about twice this size changed local modes by 0.5% on average and 2.6% at most, but for one that relaxed otherwise. A 2×2×2 k-mesh changed those of about 120 defects by 0.2% on average and 3% at most. Harder PAW files at 950 eV changed 115 defects' modes by 0.5% on average and 7% at most. Moving every atom changed three defects' by at most 0.2%. A mode near a band's edge can count as local in one cell and not in another, and one can be missed if it's weakly localised, above all in a gap, or if it lies mostly on a displaced neighbour. Under 1,000 cm⁻¹ HSE06's values, which come from its forces, are now and then rough. ", "definitions": "A local mode here lies outside the perfect crystal's phonon bands (over 1% above their top, or in a gap and 2.5% clear of them), and has at least 30% of its kinetic energy on the light atoms and their neighbours. The defect's other atoms may have modes of their own, which are given apart, and only where they were calculated and lie over 2% above the bands. The point group is that of the atoms within about 3 Å of the defect, to 0.05 Å. Modes that it makes degenerate are given as one, at their mean, since the cell's shape and its k-points can split them, and can lower the point group too. Wavenumbers are harmonic unless they're called anharmonic, and are for each element's commonest isotope. Whether a mode shows in infrared absorption or Raman scattering isn't calculated. A light atom's force constants and own wavenumbers are with every other atom held, along its three principal axes, and aren't lines of a spectrum. Its quartiles are those of the wavenumbers among which its kinetic energy along that axis is shared once all atoms move. Inside the host's bands these are rough, since they rest mostly on the perfect crystal's force constants, and are no sharp lines. A small v is a vacancy.", "structure_in_r²SCAN": {"shape": "One Ge lies between the sites, with 3 N at 1.96 to 2.03 Å. One H lies between the sites, with 1 N at 1.01 Å. A 4-fold site of Si is empty, 1.72 Å from the Ge and 0.87 Å from the H. Those two atoms are 2.59 Å apart.", "point_group": "Cs", "atoms_Å": {"H#1": "0.000 0.000 0.000", "N#2": "0.944 0.361 -0.008", "Ge#3": "-2.217 -1.330 -0.014", "N#4": "-0.476 -2.225 -0.010"}, "largest_force_left_eV/Å": 0.006}, "electrons_in_r²SCAN": {"net_spin_μB": 0, "least_gap_within_one_spin_at_the_k_point_eV": 4.05, "energies_of_other_net_spins_above_it_unrelaxed_eV": {"2 μB": 3.5}}, "top_of_the_host's_phonon_bands_in_r²SCAN": "1121 cm⁻¹, from the force constants of a perfect cell of 168 sites. Those lack the long-range field of the longest longitudinal optical waves, which may lie higher, or in a gap. Without that field a gap among the optical bands can also close, and a mode in it then isn't listed.", "local_modes": [{"r²SCAN_wavenumber_cm⁻¹": 3537, "degeneracy": 1, "lies": "216% above the host's phonon bands", "motion": "It mainly stretches N#2–H#1.", "shares_of_its_kinetic_energy": {"H#1": 0.94, "N#2": 0.06}, "moves_for_a_longest_of_1": {"H#1": "-0.93 -0.37 0.01", "N#2": "0.06 0.02 0.00"}, "changes_of_bonds_with_those_moves": {"H#1–N#2": 1.07}, "direction_of_H#1's_move": "90° from the c axis", "isotopes_in_r²SCAN": [{"change": "D in place of H at H#1", "wavenumber_cm⁻¹": 2582, "shift_cm⁻¹": -955.2, "ratio_of_H's_to_D's": 1.37}, {"change": "¹⁵N in place of ¹⁴N at N#2", "wavenumber_cm⁻¹": 3530, "shift_cm⁻¹": -7.4}], "anharmonic_in_r²SCAN": {"fundamental_cm⁻¹": 3392, "change_from_the_harmonic_%": -4.1, "first_overtone_cm⁻¹": 6635, "fundamental_with_D_cm⁻¹": 2505, "ratio_of_H's_to_D's": 1.354, "change_in_N#2–H#1_in_Å_and_energy_in_eV": ["-0.256 2.645", "-0.128 0.474", "0.000 0.000", "0.128 0.273", "0.256 0.853", "0.384 1.520"]}, "by_method_cm⁻¹": {"r²SCAN": 3537, "HSE06": 3568, "PBEsol": 3373, "RPBE": 3466}, "methods'_range_as_%_of_their_mean": 5.6}, {"r²SCAN_wavenumber_cm⁻¹": 1174, "degeneracy": 1, "lies": "5% above the host's phonon bands, but so near them that the longest longitudinal optical waves, which the cell lacks, may reach it", "motion": "H#1 moves across its bond to N#2: a bend, or wag.", "shares_of_its_kinetic_energy": {"H#1": 0.47, "N#2": 0.41}, "moves_for_a_longest_of_1": {"H#1": "-0.36 0.93 -0.01", "N#2": "0.10 -0.23 0.00"}, "direction_of_H#1's_move": "90° from the c axis", "isotopes_in_r²SCAN": [{"change": "D in place of H at H#1", "no_value": "It then mixes with other modes, or no longer counts as local."}, {"change": "¹⁵N in place of ¹⁴N at N#2", "wavenumber_cm⁻¹": 1159, "shift_cm⁻¹": -15.0}], "by_method_cm⁻¹": {"r²SCAN": 1174, "HSE06": 1180, "PBEsol": 1134, "RPBE": 1146}, "methods'_range_as_%_of_their_mean": 4.0}], "light_atoms_in_r²SCAN": [{"atom": "H#1", "neighbours_Å": {"N#2": 1.011}, "nearest_N_O_or_F_that_it_faces": "N#4, at 2.28 Å from it and 2.95 Å from N#2, with an angle of 123° at the H", "principal_axes": [{"axis": "-0.93 -0.37 0.01", "force_constant_eV/Å²": 43.5, "own_wavenumber_cm⁻¹": 3428, "quartiles_cm⁻¹": [3540, 3540, 3540]}, {"axis": "-0.37 0.93 -0.01", "force_constant_eV/Å²": 4.11, "own_wavenumber_cm⁻¹": 1053, "quartiles_cm⁻¹": [950, 1040, 1170]}, {"axis": "0.01 0.01 1.00", "force_constant_eV/Å²": 0.84, "own_wavenumber_cm⁻¹": 475, "quartiles_cm⁻¹": [420, 460, 520]}], "harmonic_zero_point_energy_saved_by_D_meV": 87}], "bonds_by_method_Å": {"H#1–N#2": {"r²SCAN": 1.011, "HSE06": 1.01, "PBEsol": 1.026, "RPBE": 1.016}, "H#1···N#4": {"r²SCAN": 2.276, "HSE06": 2.279, "PBEsol": 2.238, "RPBE": 2.24}}, "host_crystal": {"primitive_cell_Å": ["0.0000 0.0000 -2.9061", "3.8027 -6.5865 0.0000", "-7.6055 0.0000 0.0000"], "supercell_matrices": {"84 sites": [[2, 1, 0], [2, -1, -1], [-2, 0, -1]]}}, "run_times": ["r²SCAN relaxation, force constants and local modes, in VASP, in the small cell (85 atoms): 1,177 s on 16 vCPUs (AMD EPYC).", "HSE06 relaxation and displacements, in VASP, in the small cell (85 atoms): 708 s on 16 vCPUs (AMD EPYC).", "PBEsol relaxation and displacements, in VASP, in the small cell (85 atoms): 264 s on 16 vCPUs (AMD EPYC).", "RPBE relaxation and displacements, in VASP, in the small cell (85 atoms): 309 s on 16 vCPUs (AMD EPYC).", "r²SCAN single point at another spin, in VASP, in the small cell (85 atoms): 104 s on 16 vCPUs (AMD EPYC)."]}